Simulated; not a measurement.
{"material": "F-43m ScPtSb(110) on P-43m Cu₃NbSe₄(110)", "family": "junctions of semiconductors and insulators", "design": {"substrate": "Cu3NbSe4", "film": "ScPtSb", "fit": 1}, "method": "One abrupt interface between two stoichiometric slabs in vacuum, at 0 K, with the film strained to the substrate. Indices are on the axes of each space group's standard setting. Each crystal was relaxed beforehand in r²SCAN+rVV10 in VASP. The learned potential PET-MAD ranked its faces and endings, and with D3 chose the arrangement, and but for magnetic metals and some other magnets set the film's thinning and inner displacements and each slab's far face, which DFT holds as they are. r²SCAN+rVV10 in our DFT code (PAW, 480 eV, dipole correction) relaxed up to 6 Å on each side of the interface, and the same atoms of each slab alone, for up to three pairs of endings. The values are those of the pair with the highest work of separation less the cost of its two cuts, which is the potential's less what the bare slabs gain in DFT. Band edges are those of the unstrained bulk crystals in HSE06, plus any spin–orbit shift from r²SCAN in VASP, lined up by the atoms' potentials in each slab's middle, and followed to the interface along any field there.", "check_against_measurements": {"summary": "The valence offsets were compared with published measurements on 103 pairs, whatever face was measured, and the conduction offsets on 40, many of them derived from measured gaps. They were 0.91 and 0.93 eV off (root mean square). Half of the valence offsets were within 0.38 eV, but 19 missed by over 1 eV, and the worst by 3.9 eV. Sorted afterwards, those with a face that is said to be made neutral by a partly filled plane, or with a warning of a field, did no better than predicting no change, and those with a gap of over 6 eV were about 1.2 eV off. The work and the dipole are unchecked. About a fifth of the library was added after this comparison: most of its magnets, ordered alloys and semimetals, every crystal of over 24 atoms, and those with Pr, Nd or a noble gas.", "properties": {"valence offset": {"bar": "missed, with a mean error in a change of 0.92 eV, against a bar of 0.35 and 1.76 for predicting no change", "least_change_taken_as_resolved": "0.95 eV"}, "conduction offset": {"bar": "missed, with a mean error in a change of 0.70 eV, against a bar of 0.35 and 1.42 for predicting no change", "least_change_taken_as_resolved": "0.95 eV"}}}, "known_limit": "Our DFT code often warns that a k-mesh, which is shifted off Γ, lacks the crystal's symmetry. For 107 bulk crystals with that warning, the HSE06 gaps were within 0.1 eV of VASP's. Its effect on the slabs is untested.", "warnings": ["Nothing tests how far the two crystals would react in time, or whether this interface could be grown. Other faces, endings or oxygen contents can give very different values."], "caution": "Some of these results are doubtful; see the notes after them.", "substrate": {"formula": "Cu3NbSe4", "space_group": "P-43m", "lattice_lengths_A": [5.622, 5.622, 5.622], "face": "(110)", "cells_in_the_ending": 1, "outer_planes_before_relaxing": "CuSe, CuNbSe₂ at 2.0 Å (the cut goes through a plane of Cu₂Se₂, and leaves it partly filled, with CuSe)", "on_the_relaxed_bare_face": "each element's outermost atom lies at a depth of 0.0 Å for Se, 1.8 Å for Nb and 2.0 Å for Cu", "hse06_gap_eV": 2.15, "r2scan_rvv10_gap_without_spin_orbit_coupling_eV": 1.51, "spin_orbit_coupling_included": true, "bare_ionisation_energy_eV": 6.8, "bare_electron_affinity_eV": 4.65}, "film": {"formula": "ScPtSb", "space_group": "F-43m", "lattice_lengths_A": [6.338, 6.338, 6.338], "face": "(110)", "cells_in_the_ending": 1, "outer_planes_before_relaxing": "ScPtSb, ScPtSb at 2.2 Å", "on_the_relaxed_bare_face": "each element's outermost atom lies at a depth of 0.0 Å for Sb, 0.3 Å for Sc and 0.4 Å for Pt", "note": "The lattice lengths are the unstrained crystal's, and the bare levels the strained film's.", "hse06_gap_eV": 0.78, "r2scan_rvv10_gap_without_spin_orbit_coupling_eV": 0.75, "spin_orbit_coupling_included": true, "bare_ionisation_energy_eV": 4.07, "bare_electron_affinity_eV": 3.29}, "fit": "3 cells of ScPtSb(110) on 2 of Cu₃NbSe₄(110), with [1-1-2] along [1-10], in 89.4 Å² and 186 atoms; the film is strained by +2.4% and +2.4% in the plane and −1.7% along its normal", "values": {"valence_offset_eV": 1.45, "conduction_offset_eV": 0.07, "work_of_separation_J_per_m2": 1.16, "shortest_distance_across_A": 2.55, "interface_dipole_eV": -1.29, "alignment": "between types I and II, as the two conduction edges are nearly level"}, "standard_errors": {}, "definitions": {"valence_offset_eV": "The film's valence edge less the substrate's.", "conduction_offset_eV": "The film's conduction edge less the substrate's.", "work_of_separation_J_per_m2": "The energy to part the interface into two relaxed slabs, with the film still strained.", "shortest_distance_across_A": "The shortest distance between an atom of the substrate and one of the film.", "interface_dipole_eV": "How far joining raises the film's levels against the substrate's, from where a common vacuum level puts them."}, "search": ["the learned potential PET-MAD, with D3's dispersion, relaxed 32 placings, and has a work of separation of 1.20 J/m² for this one", "Cu₃NbSe₄ ends, before relaxing and in one cell of its face, in CuSe, CuNbSe₂ at 2.0 Å (the cut goes through a plane of Cu₂Se₂, and leaves it partly filled, with CuSe)", "ScPtSb ends, before relaxing and in one cell of its face, in ScPtSb, ScPtSb at 2.2 Å"], "other_endings": [], "bonding": "shortest distance across 2.55 Å (Sb–Cu, the film's atom first); contacts within 1.17 times their covalent radii and 0.7 Å of both atoms' shortest: Sb–Cu 3.4 per nm² at 2.55–2.89 Å, Pt–Se 3.4 per nm² at 2.58–2.91 Å, Pt–Cu 1.1 per nm² at 2.63 Å, Sc–Se 6.7 per nm² at 2.64–3.12 Å, Sc–Cu 3.4 per nm² at 2.75–3.08 Å, Sb–Nb 1.1 per nm² at 2.84 Å, Pt–Nb 2.2 per nm² at 2.92–2.93 Å", "structure": {"cell_A": [[0.0, 7.951, 0.0], [-11.245, 0.0, 0.0], [0.0, 0.0, 60.48]], "symbols": "Se Cu Cu Nb Se Se Se Cu Cu Se Cu Nb Se Se Se Cu Cu Se Cu Nb Se Se Se Cu Cu Se Cu Nb Se Se Se Cu Cu Se Cu Nb Se Se Se Cu Cu Se Cu Nb Se Se Cu Se Se Cu Cu Nb Se Se Se Cu Cu Se Cu Nb Se Se Se Cu Cu Se Cu Nb Se Se Se Cu Cu Se Cu Nb Se Se Se Cu Cu Se Cu Nb Se Se Se Cu Cu Se Cu Nb Se Se Cu Se Sc Pt Sb Sc Pt Sb Sc Pt Sb Sc Pt Sb Sc Pt Sb Sc Pt Sb Sc Pt Sb Sc Pt Sb Sc Pt Sb Sc Pt Sb Sc Pt Sb Sc Pt Sb Sc Pt Sb Sc Pt Sb Sc Pt Sb Sc Pt Sb Sc Pt Sb Sc Pt Sb Sc Pt Sb Sc Pt Sb Sc Pt Sb Sc Pt Sb Sc Pt Sb Sc Pt Sb Sc Pt Sb Sc Pt Sb Sc Pt Sb Sc Pt Sb Sc Pt Sb Sc Pt Sb", "substrate_atoms": 96, "positions_from_the_learned_potential_A": [[-1.33, 0.24, 7.76], [-2.57, 2.12, 8.25], [-5.62, 0.03, 9.78], [-2.81, 7.94, 9.73], [-4.24, 2.06, 9.87], [-4.23, 6.0, 9.73], [-1.4, 3.98, 11.75], [-2.86, 5.95, 11.73], [-2.77, 1.96, 11.79], [-1.41, 7.91, 11.74], [-5.62, 3.98, 13.74], [-2.81, 3.98, 13.74], [-4.23, 5.98, 13.74], [-4.23, 1.98, 13.74], [-1.4, 0.0, 15.72], [-2.81, 1.99, 15.73], [-2.81, 5.96, 15.73], [-1.4, 3.98, 15.74], [-5.62, 0.0, 17.72], [-2.81, 0.0, 17.72], [-4.23, 2.0, 17.72], [-4.23, 5.95, 17.72], [-1.4, 3.98, 19.69], [-2.81, 5.96, 19.71], [-2.81, 1.99, 19.71], [-1.4, 0.0, 19.72], [-5.62, 3.98, 21.69], [-2.81, 3.98, 21.69], [-4.23, 5.98, 21.69], [-4.23, 1.98, 21.69], [-1.4, 0.0, 23.67], [-2.81, 1.99, 23.68], [-2.81, 5.96, 23.68], [-1.4, 3.98, 23.69], [-5.62, 0.0, 25.67], [-2.81, 0.0, 25.67], [-4.23, 2.0, 25.67], [-4.23, 5.95, 25.67], [-1.39, 3.89, 27.89], [-2.8, 5.87, 27.7], [-2.86, 2.0, 27.69], [-1.45, 7.95, 27.7], [-5.81, 3.9, 30.05], [-2.95, 3.89, 29.83], [-4.33, 5.94, 29.61], [-4.45, 1.95, 29.45], [-3.41, 0.08, 30.55], [-1.52, 5.18, 31.52], [-6.95, 0.24, 7.76], [-8.19, 2.12, 8.25], [-11.24, 0.03, 9.78], [-8.43, 7.94, 9.73], [-9.86, 2.06, 9.87], [-9.85, 6.0, 9.73], [-7.02, 3.98, 11.75], [-8.49, 5.95, 11.73], [-8.39, 1.96, 11.79], [-7.04, 7.91, 11.74], [0.0, 3.98, 13.74], [-8.43, 3.98, 13.74], [-9.85, 5.98, 13.74], [-9.85, 1.98, 13.74], [-7.02, 0.0, 15.72], [-8.43, 1.99, 15.73], [-8.43, 5.96, 15.73], [-7.02, 3.98, 15.74], [0.0, 0.0, 17.72], [-8.43, 0.0, 17.72], [-9.85, 2.0, 17.72], [-9.85, 5.95, 17.72], [-7.02, 3.98, 19.69], [-8.43, 5.96, 19.71], [-8.43, 1.99, 19.71], [-7.02, 0.0, 19.72], [0.0, 3.98, 21.69], [-8.43, 3.98, 21.69], [-9.85, 5.98, 21.69], [-9.85, 1.98, 21.69], [-7.02, 0.0, 23.67], [-8.43, 1.99, 23.68], [-8.43, 5.96, 23.68], [-7.02, 3.98, 23.69], [0.0, 0.0, 25.67], [-8.43, 0.0, 25.67], [-9.85, 2.0, 25.67], [-9.85, 5.95, 25.67], [-7.47, 4.05, 28.4], [-8.5, 6.06, 27.69], [-8.25, 2.08, 27.43], [-6.98, 0.07, 27.63], [-11.23, 4.26, 29.81], [-8.46, 5.2, 30.48], [-10.27, 6.41, 29.26], [-9.68, 2.67, 30.84], [-9.43, 0.13, 30.7], [-7.04, 7.42, 30.71], [-4.06, 2.0, 52.43], [-3.09, 7.34, 52.36], [-5.88, 7.37, 52.72], [-4.01, 6.04, 50.37], [-3.06, 3.41, 50.36], [-2.09, 0.82, 50.35], [-3.99, 2.09, 48.16], [-3.05, 7.41, 48.16], [-5.84, 7.43, 48.16], [-3.99, 6.07, 45.96], [-3.05, 3.43, 45.96], [-2.1, 0.8, 45.96], [-3.99, 2.09, 43.75], [-3.05, 7.41, 43.75], [-5.84, 7.43, 43.75], [-3.99, 6.07, 41.55], [-3.05, 3.43, 41.55], [-2.1, 0.8, 41.55], [-3.99, 2.09, 39.35], [-3.05, 7.41, 39.35], [-5.84, 7.43, 39.35], [-4.0, 6.08, 37.14], [-3.06, 3.42, 37.16], [-2.12, 0.79, 37.12], [-3.98, 2.1, 34.9], [-3.07, 7.41, 34.87], [-5.83, 7.42, 34.91], [-4.01, 6.12, 32.57], [-3.0, 3.52, 32.81], [-2.12, 0.86, 32.63], [-7.81, 4.65, 52.43], [-6.84, 2.04, 52.36], [-9.63, 2.07, 52.72], [-7.76, 0.74, 50.37], [-6.81, 6.07, 50.36], [-5.84, 3.47, 50.35], [-7.74, 4.74, 48.16], [-6.8, 2.1, 48.16], [-9.59, 2.13, 48.16], [-7.74, 0.77, 45.96], [-6.8, 6.08, 45.96], [-5.84, 3.45, 45.96], [-7.74, 4.74, 43.75], [-6.8, 2.1, 43.75], [-9.59, 2.13, 43.75], [-7.74, 0.77, 41.55], [-6.8, 6.08, 41.55], [-5.84, 3.45, 41.55], [-7.74, 4.74, 39.35], [-6.8, 2.1, 39.35], [-9.59, 2.13, 39.35], [-7.73, 0.77, 37.15], [-6.78, 6.09, 37.15], [-5.83, 3.46, 37.15], [-7.72, 4.72, 35.0], [-6.77, 2.12, 34.94], [-9.57, 2.15, 35.03], [-7.8, 0.84, 32.82], [-6.86, 6.01, 32.83], [-5.8, 3.49, 32.65], [-0.31, 7.3, 52.43], [-10.59, 4.69, 52.36], [-2.13, 4.72, 52.72], [-0.26, 3.39, 50.37], [-10.56, 0.76, 50.36], [-9.58, 6.12, 50.35], [-0.25, 7.4, 48.16], [-10.55, 4.76, 48.16], [-2.1, 4.78, 48.16], [-0.25, 3.42, 45.96], [-10.55, 0.78, 45.96], [-9.59, 6.1, 45.96], [-0.25, 7.4, 43.75], [-10.55, 4.76, 43.75], [-2.1, 4.78, 43.75], [-0.25, 3.42, 41.55], [-10.55, 0.78, 41.55], [-9.59, 6.1, 41.55], [-0.25, 7.4, 39.35], [-10.55, 4.76, 39.35], [-2.1, 4.78, 39.35], [-0.26, 3.4, 37.2], [-10.56, 0.77, 37.17], [-9.58, 6.11, 37.17], [-0.3, 7.38, 34.98], [-10.56, 4.72, 35.03], [-2.11, 4.79, 35.03], [-0.14, 3.36, 32.82], [-10.57, 0.75, 32.98], [-9.63, 6.11, 32.92]], "relaxed_positions_A": [[-1.33, 0.24, 7.76], [-2.57, 2.12, 8.25], [-5.62, 0.03, 9.78], [-2.81, 7.94, 9.73], [-4.24, 2.06, 9.87], [-4.23, 6.0, 9.73], [-1.4, 3.98, 11.75], [-2.86, 5.95, 11.73], [-2.77, 1.96, 11.79], [-1.41, 7.91, 11.74], [-5.62, 3.98, 13.74], [-2.81, 3.98, 13.74], [-4.23, 5.98, 13.74], [-4.23, 1.98, 13.74], [-1.4, 0.0, 15.72], [-2.81, 1.99, 15.73], [-2.81, 5.96, 15.73], [-1.4, 3.98, 15.74], [-5.62, 0.0, 17.72], [-2.81, 0.0, 17.72], [-4.23, 2.0, 17.72], [-4.23, 5.95, 17.72], [-1.4, 3.98, 19.69], [-2.81, 5.96, 19.71], [-2.81, 1.99, 19.71], [-1.4, 0.0, 19.72], [-5.62, 3.98, 21.69], [-2.81, 3.98, 21.69], [-4.23, 5.98, 21.69], [-4.23, 1.98, 21.69], [-1.4, 0.0, 23.67], [-2.81, 1.99, 23.68], [-2.81, 5.96, 23.68], [-1.4, 3.98, 23.69], [-5.62, 0.0, 25.67], [-2.81, 0.0, 25.67], [-4.23, 2.0, 25.67], [-4.23, 5.95, 25.67], [-1.39, 3.92, 27.93], [-2.8, 5.9, 27.72], [-2.85, 2.04, 27.68], [-1.45, 7.97, 27.69], [-5.9, 3.71, 30.11], [-2.98, 3.9, 29.88], [-4.35, 5.91, 29.62], [-4.42, 1.9, 29.46], [-3.5, 0.08, 30.67], [-1.51, 5.23, 31.49], [-6.95, 0.24, 7.76], [-8.19, 2.12, 8.25], [-11.24, 0.03, 9.78], [-8.43, 7.94, 9.73], [-9.86, 2.06, 9.87], [-9.85, 6.0, 9.73], [-7.02, 3.98, 11.75], [-8.49, 5.95, 11.73], [-8.39, 1.96, 11.79], [-7.04, 7.91, 11.74], [0.0, 3.98, 13.74], [-8.43, 3.98, 13.74], [-9.85, 5.98, 13.74], [-9.85, 1.98, 13.74], [-7.02, 0.0, 15.72], [-8.43, 1.99, 15.73], [-8.43, 5.96, 15.73], [-7.02, 3.98, 15.74], [0.0, 0.0, 17.72], [-8.43, 0.0, 17.72], [-9.85, 2.0, 17.72], [-9.85, 5.95, 17.72], [-7.02, 3.98, 19.69], [-8.43, 5.96, 19.71], [-8.43, 1.99, 19.71], [-7.02, 0.0, 19.72], [0.0, 3.98, 21.69], [-8.43, 3.98, 21.69], [-9.85, 5.98, 21.69], [-9.85, 1.98, 21.69], [-7.02, 0.0, 23.67], [-8.43, 1.99, 23.68], [-8.43, 5.96, 23.68], [-7.02, 3.98, 23.69], [0.0, 0.0, 25.67], [-8.43, 0.0, 25.67], [-9.85, 2.0, 25.67], [-9.85, 5.95, 25.67], [-7.48, 4.02, 28.42], [-8.49, 6.05, 27.69], [-8.26, 2.08, 27.43], [-6.99, 0.08, 27.62], [-11.16, 4.21, 29.84], [-8.36, 5.25, 30.53], [-10.24, 6.35, 29.27], [-9.67, 2.56, 30.87], [-9.42, 0.05, 30.74], [-6.99, 7.45, 30.7], [-4.06, 2.01, 52.44], [-3.09, 7.35, 52.38], [-5.88, 7.38, 52.74], [-4.01, 6.05, 50.39], [-3.06, 3.42, 50.38], [-2.08, 0.82, 50.36], [-3.99, 2.1, 48.18], [-3.05, 7.41, 48.18], [-5.84, 7.44, 48.17], [-3.99, 6.08, 45.97], [-3.05, 3.44, 45.97], [-2.09, 0.81, 45.97], [-3.99, 2.1, 43.77], [-3.05, 7.41, 43.77], [-5.84, 7.44, 43.77], [-3.99, 6.08, 41.57], [-3.05, 3.44, 41.57], [-2.09, 0.81, 41.57], [-3.99, 2.1, 39.37], [-3.05, 7.41, 39.37], [-5.84, 7.44, 39.37], [-3.99, 6.09, 37.15], [-3.06, 3.43, 37.17], [-2.11, 0.8, 37.15], [-3.98, 2.12, 34.89], [-3.06, 7.41, 34.91], [-5.83, 7.45, 34.95], [-3.97, 6.13, 32.64], [-2.98, 3.49, 32.78], [-2.11, 0.83, 32.67], [-7.81, 4.66, 52.44], [-6.84, 2.05, 52.38], [-9.63, 2.08, 52.74], [-7.76, 0.75, 50.39], [-6.81, 6.07, 50.38], [-5.83, 3.47, 50.36], [-7.74, 4.75, 48.18], [-6.79, 2.11, 48.18], [-9.59, 2.13, 48.17], [-7.74, 0.78, 45.97], [-6.79, 6.09, 45.97], [-5.84, 3.46, 45.97], [-7.74, 4.75, 43.77], [-6.79, 2.11, 43.77], [-9.59, 2.13, 43.77], [-7.74, 0.78, 41.57], [-6.79, 6.09, 41.57], [-5.84, 3.46, 41.57], [-7.74, 4.75, 39.37], [-6.79, 2.11, 39.37], [-9.59, 2.13, 39.37], [-7.72, 0.78, 37.16], [-6.78, 6.1, 37.18], [-5.82, 3.46, 37.17], [-7.7, 4.74, 35.01], [-6.77, 2.13, 34.96], [-9.58, 2.15, 35.04], [-7.81, 0.94, 32.77], [-6.84, 6.08, 32.88], [-5.81, 3.55, 32.67], [-0.31, 7.31, 52.44], [-10.59, 4.7, 52.38], [-2.13, 4.73, 52.74], [-0.26, 3.4, 50.39], [-10.56, 0.77, 50.38], [-9.58, 6.12, 50.36], [-0.24, 7.4, 48.18], [-10.54, 4.76, 48.18], [-2.09, 4.78, 48.17], [-0.24, 3.43, 45.97], [-10.54, 0.79, 45.97], [-9.59, 6.11, 45.97], [-0.24, 7.4, 43.77], [-10.54, 4.76, 43.77], [-2.09, 4.78, 43.77], [-0.24, 3.43, 41.57], [-10.54, 0.79, 41.57], [-9.59, 6.11, 41.57], [-0.24, 7.4, 39.37], [-10.54, 4.76, 39.37], [-2.09, 4.78, 39.37], [-0.26, 3.41, 37.2], [-10.55, 0.78, 37.19], [-9.58, 6.12, 37.19], [-0.29, 7.39, 34.99], [-10.56, 4.74, 35.04], [-2.11, 4.77, 35.01], [-0.14, 3.39, 32.8], [-10.59, 0.78, 32.98], [-9.59, 6.13, 32.93]], "largest_force_eV_per_A": 0.043}, "notes_on_the_results": {"warnings": ["Cu₃NbSe₄'s bare levels, and so the dipole, are those of its partly filled plane, and may be far from a real surface's. So may the line-up, where the crystals hardly bond.", "The joined cell has rearranged, moving an atom of Se in Cu₃NbSe₄ by 3.6 Å, and another search could end elsewhere.", "Alone, the slab of Cu₃NbSe₄ has rearranged, moving an atom of Cu by 3.9 Å, much as in the joined cell. Its bare levels are that slab's, and the work is measured against it."]}, "run_times": ["structure search with the learned potential PET-MAD and D3 (186 atoms): 511 s on 16 vCPUs (AMD EPYC).", "r²SCAN+rVV10 potentials and edges of a bulk crystal in our DFT code, 2 runs (3 to 8 atoms): 5 to 6 s each on 16 vCPUs (AMD EPYC).", "HSE06 band edges of a bulk crystal in our DFT code, 2 runs (3 to 8 atoms): 10 to 23 s each on 16 vCPUs (AMD EPYC).", "r²SCAN+rVV10 relaxation of a slab in our DFT code, 3 runs (90 to 186 atoms): 110 to 1,271 s each on 16 vCPUs (AMD EPYC).", "r²SCAN+rVV10 single point of a slab in our DFT code, 3 runs (90 to 186 atoms): 67 to 557 s each on 16 vCPUs (AMD EPYC, Intel Xeon)."]}